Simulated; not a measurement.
{"formula": "LuNbO4", "space_group": "I4_1/a", "property": "effective masses", "method": {"name": "r²SCAN without spin–orbit coupling or phonons, as the bare bands' conductivity masses, averaged over each edge's carriers at 300 K", "program": "The DFT code and BoltzTraP2 26.3.1"}, "notes": ["A carrier's mass is the harmonic mean over directions.", "The distance to the next band is the least at one k-point, among the states within 0.1 eV of the edge.", "r²SCAN puts lutetium's filled 4f level too high, so it may form the valence top here or mix into it, where a real crystal's doesn't.", "Coordinates of k are in the reciprocal axes of the conventional cell.", "The remaining notes are on the crystal's structure and ground state.", "In a wide-gap oxide of Ti, V, Nb, Ta, Mo or W, the gap in r²SCAN is typically 0 to 15% below the measured edge of absorption, by our tests."], "caution": "Some of these results are doubtful; see the notes after them.", "values": {"electron_mass_mₑ": 3.1, "electron_masses_by_direction_mₑ": {"in the ab plane": 2.3, "along c": 10}, "electron_density_of_states_mass_mₑ": 4.9, "effective_density_of_conduction_states_at_300_K_per_cm3": 2.7e+20, "conduction_bottom_at": "Γ", "distance_to_the_next_conduction_band_eV": 0.0, "hole_mass_mₑ": 2.9, "hole_masses_by_direction_mₑ": {"in the ab plane": 2.2, "along c": 6.4}, "hole_density_of_states_mass_mₑ": 4.8, "effective_density_of_valence_states_at_300_K_per_cm3": 2.6e+20, "valence_top_at": "zone-boundary point k = (0, 0, 1)", "distance_to_the_next_valence_band_eV": 0.0}, "structure": {"origin_choice": 2, "cell": {"a": 5.134, "c": 10.816}, "sites": [["Lu", "4a", 0, 0.25, 0.125], ["Nb", "4b", 0, 0.25, 0.625], ["O", "16f", 0.1828, 0.0024, 0.2845]], "relaxed_in": "r²SCAN", "starting_structure": "a guess, made by putting other elements into another crystal's structure, and relaxing or resizing it with learned potentials"}, "ground_state": {"method": "r²SCAN", "program": "dft", "energy_above_hull_meV_per_atom": 0, "magnetic_order": "none"}, "notes_on_the_results": {"notes": ["Two bands meet at the valence top."], "on_the_method": {"known_error": "We have no test on bands as narrow as its electrons', whose masses depend strongly on the functional, and whose real carriers often hop as small polarons, while in our tests the holes' masses of nine semiconductors were 13% off HSE06's."}}, "run_times": {"this_property": ["r²SCAN single point with band energies, 2 runs (12 atoms, 75 k-points): 6 s (bands at 37 k-points) and 10 s (bands at 67 k-points) on 4 vCPUs (AMD EPYC).", "r²SCAN single point with band energies, 4 runs (12 atoms, 75 k-points): from 7 s (bands at 202 k-points) to 12 s (bands at 320 k-points) on 16 vCPUs (AMD EPYC), summing to 39 s.", "BoltzTraP2, band interpolation and Boltzmann transport (12 atoms, 6 bands, 559 irreducible k-points): 34 s on 4 vCPUs (AMD EPYC).", "Together these used 14 vCPU-minutes."]}}